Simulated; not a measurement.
{"formula": "Ra3PuSe7", "space_group": "Imm2", "property": "orbital make-up of the electronic states", "method": {"name": "r²SCAN+rVV10, with Löwdin's projections of the states", "program": "our DFT code", "known_error": "In our tests on 61 crystals, our DFT code and VASP agreed within 0.05 eV on a centre and 1 point on a share nine times in ten, but another choice of orbitals often changes a share by 10 to 60% of itself, and typically moves a centre by 0.1 eV, or by 0.3 for an early metal's d and 0.7 for a metal's p."}, "notes": ["Our DFT code projects the states on free atoms' orbitals, made orthogonal by Löwdin's method, and our own script averages over energy, so counts and shares are approximate.", "A shell's centre is the mean energy of the middle 80% of its filled states, over all its element's atoms, and its marks are the means around their 10% and 90% points. Its count includes its share of the bonds, so a formally empty shell has one too.", "Energies are from the valence-band top, and states are counted down to −12 eV, or −17 for Pu 6d and Se 4p. A shell may have gaps between its marks, so its centre is a mean and needn't be a level. Weight in a distant band can pull a mark far out, and the centre too.", "In reality the 5f states of Pu are much changed by spin–orbit coupling and by correlation, which are left out, so their figures are only a rough guide.", "The shares of the highest filled and the lowest empty state are means over any states that are degenerate with them. Those within 0.3 eV can differ, since a flatter band nearby can outweigh that state.", "The rest of the states lies in shells that aren't named, such as most elements' outer s, or in no orbital, as between the atoms. Most metals' empty p shells aren't projected on, so their neighbours' counts and shares take in part of that weight.", "The empty d shell of Ra is projected on for the shares, and not for the counts.", "The d shells of Ra and Pu are wide enough to take in part of the neighbours' states, so their weight in the filled states can be too high.", "These states are calculated without spin–orbit coupling, which would split Se 4p.", "The remaining notes are on the crystal's structure and ground state.", "Nearly all the compounds of Ra from which the hull is built are copies of like elements' compounds, so a missing competing phase is likelier than usual.", "A partly filled 5f shell has several states in r²SCAN, and a calculation can end in one that is up to 0.1 eV per atom above the lowest, with another gap and another ranking of the magnetic orders.", "r²SCAN puts the filled 5f levels of plutonium too high and the empty ones too low, so the real gap may be much wider than r²SCAN's.", "r²SCAN+rVV10 can choose the wrong magnetic order, or give one to a crystal that really has none."], "caution": "The crystal's structure or ground state is in some doubt; see the notes after the results.", "values": {"filled_shells": {"Pu 6d": {"electrons_per_atom": 2.4, "centre_eV": null, "lower_mark_eV": null, "upper_mark_eV": -1.1}, "Pu 5f": {"electrons_per_atom": 5.1, "centre_eV": -1.27, "lower_mark_eV": -2.0, "upper_mark_eV": -0.4}, "Se 4p": {"electrons_per_atom": 4.7, "centre_eV": -1.79, "lower_mark_eV": -4.2, "upper_mark_eV": -0.3}}, "shares_within_0.3_eV_of_the_valence_band_top_percent": {"Se 4p": 81, "Pu 5f": 9, "Ra 6d": 6, "Pu 6d": 1, "the rest": 3}, "shares_within_0.3_eV_of_the_conduction_band_bottom_percent": {"Pu 5f": 73, "Se 4p": 20, "Ra 6d": 2, "Pu 6d": 2, "the rest": 2}, "shares_of_the_highest_filled_state_percent": {"Se 4p": 89, "Pu 5f": 4, "Ra 6d": 2, "Pu 6d": 1, "the rest": 3}, "shares_of_the_lowest_empty_state_percent": {"Pu 5f": 82, "Se 4p": 14, "Ra 6d": 2, "Pu 6d": 1, "the rest": 2}}, "structure": {"cell": {"a": 5.853, "b": 12.646, "c": 9.622}, "sites": [["Ra", "2a", 0, 0, 0], ["Ra", "4d", 0, 0.2582, 0.2929], ["Pu", "2b", 0, 0.5, 0.9131], ["Se", "2a", 0, 0, 0.3626], ["Se", "4c", 0.2969, 0, 0.6928], ["Se", "4d", 0, 0.2718, 0.948], ["Se", "4d", 0, 0.4058, 0.6264]], "relaxed_in": "r²SCAN+rVV10", "starting_structure": "a guess, made by putting other elements into another crystal's structure, with its cell estimated from like compounds, by learned potentials and a fit to DFT's volumes"}, "ground_state": {"method": "r²SCAN+rVV10", "program": "our DFT code", "energy_above_hull_meV_per_atom": 23, "magnetic_order": "antiferromagnetic"}, "notes_on_the_results": {"notes": ["Part of Pu 6d lies far down, among the s bands, which pull its lower mark down to −12.4 eV, and can pull its centre too, which comes out at −4.22 eV, so neither is given as a value.", "The remaining notes are on the crystal's structure and ground state.", "The ground state's moments on plutonium are the spins alone, without the orbital moments that spin–orbit coupling brings. The real moments on plutonium, and their order, may be quite different, or they may vanish.", "In its magnetic order, a distortion strains the crystal by up to 0.6% and shifts atoms by up to 0.07 Å, which is averaged out in the structure that is given.", "The ground state's band edges weren't searched for again with spin–orbit coupling, so its gap with that may be too wide."]}, "run_times": {"this_property": ["Our DFT code, r²SCAN+rVV10 single point with density of states, 2 runs (22 atoms, 48 k-points, 294-point k-mesh for the density of states, spin-polarised): 7.0 to 15 min each on 16 vCPUs.", "Of these, the runs added for the analysis of the shells (methods run: r²SCAN+rVV10) used 3.9 vCPU-hours.", "Of these, the runs added for the analysis of the band edges (methods run: r²SCAN+rVV10) used 1.9 vCPU-hours.", "A calculation may also rest on runs that weren't added for it."]}}